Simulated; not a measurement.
{"formula": "Ba3UVS6", "space_group": "R-3c", "property": "effective masses", "method": {"name": "r²SCAN+rVV10 without spin–orbit coupling or phonons, as the bare bands' conductivity masses, averaged over each edge's carriers at 300 K", "program": "The DFT code and BoltzTraP2 26.3.1", "known_error": "We have no test on magnets or on bands as narrow as its holes', whose masses depend strongly on the functional, and whose real carriers often hop as small polarons."}, "notes": ["A carrier's mass is the harmonic mean over directions.", "The distance to the next band is the least at one k-point, among the states within 0.1 eV of the edge.", "The masses are averaged over magnetic domains.", "The moments are held in their order, which a real crystal may have lost at 300 K. Another order, even of nearly the same energy, can halve or double a heavy mass.", "In reality an actinide's 5f bands are much changed by spin–orbit coupling and by correlation, which are left out, so the figures for any edge that is made of them are only a rough guide.", "The remaining notes are on the crystal's structure and ground state.", "A partly filled 5f shell has several states in r²SCAN, and a calculation can end in one that is up to 0.1 eV per atom above the lowest, with another gap and another ranking of the magnetic orders.", "The ground state's moments on uranium are the spins alone, without the orbital moments that spin–orbit coupling brings. The real moments on uranium, and their order, may be quite different, or they may vanish.", "r²SCAN puts the filled 5f levels of uranium too high and the empty ones too low, so the real gap may be much wider than r²SCAN's.", "r²SCAN+rVV10 can choose the wrong magnetic order, or give one to a crystal that really has none."], "caution": "Some of these results are doubtful; see the notes after them.", "values": {"electron_mass_mₑ": 2.6, "electron_masses_by_direction_mₑ": {"in the ab plane": 8.0, "along c": 1.1}, "electron_density_of_states_mass_mₑ": 3.5, "effective_density_of_conduction_states_at_300_K_per_cm3": 1.6e+20, "distance_to_the_next_conduction_band_of_its_spin_eV": 0.07, "hole_mass_mₑ": 23, "hole_masses_by_direction_mₑ": {"in the ab plane": 22, "along c": 23}, "hole_density_of_states_mass_mₑ": 14, "effective_density_of_valence_states_at_300_K_per_cm3": 1.3e+21, "distance_to_the_next_valence_band_of_its_spin_eV": 0.0}, "structure": {"cell": {"a": 12.01, "c": 13.556}, "sites": [["Ba", "18e", 0.3779, 0, 0.25], ["U", "6a", 0, 0, 0.25], ["V", "6b", 0, 0, 0], ["S", "36f", 0.0247, 0.1782, 0.3855]], "relaxed_in": "r²SCAN+rVV10", "starting_structure": "a guess, made by putting other elements into another crystal's structure, and relaxing or resizing it with learned potentials"}, "ground_state": {"method": "r²SCAN+rVV10", "program": "dft", "energy_above_hull_meV_per_atom": 0, "magnetic_order": "antiferromagnetic"}, "notes_on_the_results": {"notes": ["HSE06 puts a band edge in another valley, so the masses may differ from these.", "The gap of these bands, 0.61 eV, is well under HSE06's, 2.03, so their edges may be other states than the real ones, or have other shapes.", "The magnetic cell is twice as large as the crystal's primitive cell. That folds the bands, so the next band can be the same one, brought from another wavevector.", "The remaining notes are on the crystal's structure and ground state.", "A distortion to a lower symmetry shifts atoms by up to 0.02 Å, which is averaged out in the structure that is given.", "The ground state's band edges weren't searched for again with spin–orbit coupling, so its gap with that may be too wide."]}, "run_times": {"this_property": ["r²SCAN+rVV10 single point with band energies, 8 runs (44 atoms, 45 k-points, spin-polarised): from 45 s (bands at 1 k-point) to 11 min (bands at 160 k-points) on 16 vCPUs, summing to 31 min.", "BoltzTraP2, band interpolation and Boltzmann transport (44 atoms, 28 bands, 388 irreducible k-points): 7 s on 4 vCPUs (AMD EPYC).", "Together these used 8.3 vCPU-hours."]}}